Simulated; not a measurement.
{"formula": "Ca5Ge2As6", "space_group": "Pbam", "property": "effective masses", "method": {"name": "r²SCAN without spin–orbit coupling or phonons, as the bare bands' conductivity masses, averaged over each edge's carriers at 300 K", "program": "The DFT code and BoltzTraP2 26.3.1"}, "notes": ["A carrier's mass is the harmonic mean over directions.", "The distance to the next band is the least at one k-point, among the states within 0.1 eV of the edge.", "Spin–orbit coupling splits a degenerate valence top, and can make the holes' density-of-states mass lighter.", "Coordinates of k are in the reciprocal axes of the conventional cell."], "caution": "Some of these results are doubtful; see the notes after them.", "values": {"electron_mass_mₑ": 0.2, "electron_masses_by_direction_mₑ": {"along c": 0.12, "along a": 0.27, "along b": 0.35}, "electron_density_of_states_mass_mₑ": 0.19, "effective_density_of_conduction_states_at_300_K_per_cm3": 2e+18, "conduction_bottom_at": "Γ", "distance_to_the_next_conduction_band_eV": 0.18, "hole_mass_mₑ": 0.42, "hole_masses_by_direction_mₑ": {"along c": 0.16, "along b": 1.6, "along a": 3.8}, "hole_density_of_states_mass_mₑ": 1.4, "effective_density_of_valence_states_at_300_K_per_cm3": 4.1e+19, "valence_top_at": "zone-boundary point k = (0, 0.5, 0)", "distance_to_the_next_valence_band_eV": 0.0}, "structure": {"cell": {"a": 11.806, "b": 13.302, "c": 4.029}, "sites": [["Ca", "2a", 0, 0, 0], ["Ca", "4g", 0.1235, 0.2405, 0], ["Ca", "4g", 0.1303, 0.5662, 0], ["Ge", "4h", 0.2144, 0.895, 0.5], ["As", "4g", 0.1313, 0.8049, 0], ["As", "4h", 0.0795, 0.3953, 0.5], ["As", "4h", 0.1709, 0.0756, 0.5]], "relaxed_in": "r²SCAN", "starting_structure": "a guess, made by putting other elements into another crystal's structure, and relaxing or resizing it with learned potentials"}, "ground_state": {"method": "r²SCAN", "program": "dft", "energy_above_hull_meV_per_atom": 26, "magnetic_order": "none"}, "notes_on_the_results": {"notes": ["Two bands meet at the valence top, to within 5 meV.", "The gap of these bands, 0.18 eV, is well under HSE06's with spin–orbit coupling, 0.44, so a light band's mass is probably too light.", "The remaining notes are on the crystal's structure and ground state.", "In r²SCAN, a gap as narrow as this crystal's is often half the real one, or less."], "on_the_method": {"known_error": "These bands' gap is far from HSE06's, which our tests don't cover, and a light band's mass can then be off by a factor of two or more."}}, "run_times": {"this_property": ["r²SCAN single point with band energies, 6 runs (26 atoms, 40 k-points): from 17 s (bands at 24 k-points) to 83 s (bands at 320 k-points) on 16 vCPUs (AMD EPYC), summing to 5.6 min.", "BoltzTraP2, band interpolation and Boltzmann transport (26 atoms, 10 bands, 521 irreducible k-points): 15 s on 4 vCPUs (AMD EPYC).", "Together these used 91 vCPU-minutes."]}}